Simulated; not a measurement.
{"reaction": "TaI5 + SiCl3 → TaI4 + SiCl3I", "what": "Abstraction in the gas: SiCl3 takes I from Ta.", "about": "One reaction of two uncharged molecules in the gas. The first is a precursor for atomic layer or chemical vapour deposition, a fragment of one or the product of its earlier exchanges, and the other a co-reactant, etchant, by-product or radical that it may meet. Such reactions run where doses overlap, and are only analogues of those on a surface. The reaction was listed by rule, so the same pair may react faster in another way, and its molecules may never have been made. Each is taken as a monomer, though some, such as BH3 and many of Al's, dimerise. Formulas show which atoms are joined, and no multiple bonds.", "method": {"program": "PySCF 2.15.1, in Gaussian basis sets with density fitting. Elements beyond Kr have scalar-relativistic core potentials, and lighter ones no relativity.", "search": "The learned potential OrbMol-v2 searched each molecule's shapes, conformers and spins. It sought the path from random guesses with the bonds half made, and by drawing the free molecules together, and followed each saddle down on both sides. Isomers of one complex are taken to interconvert freely.", "structures": "The lowest few forms of each molecule and the lowest path's saddles were relaxed in ωB97X-D3(BJ), in def2-TZVP with def2-SVP on C and H. So were that path's intermediates, and the reactants' complex and the deepest one where the potential binds them by over 34 kJ/mol, in one whole spin. That functional also gave the harmonic vibrations (by finite differences), the dipoles, the Mayer bond orders and the Hirshfeld charges, whose free atoms are spherical, spin-restricted Hartree–Fock ones.", "energies": "Single points on those structures in def2-TZVPD, with no counterpoise correction. ωB97M-V is the main method, and each molecule has the spin that is lowest in it. Open shells are unrestricted, and so is a singlet saddle, pair's complex or molecule with a partly filled d shell, where ωB97X-D3(BJ) finds that lower. Those states were tested for stability only in that functional, from which the others start. The d⁰ molecules of Cr, Ru and Os were tested too, unless a doubt says otherwise, but are taken as open shells only where all four functionals prefer that by 8 kJ/mol or more, since exact exchange favours it. Other singlet molecules are restricted and untested. r²SCAN has no exact exchange, and usually puts barriers too low. Spin–orbit coupling is left out, but for the levels of free O, OH and halogen atoms, which are from separate first-order PBE0 runs in our DFT code.", "CCSD(T)": "On restricted Hartree–Fock orbitals with a frozen core, in def2-TZVPP, plus MP2's change on going to def2-QZVPP. It isn't extrapolated to a complete basis. Transition metals' outer s and p shells, and the d shells of Ga to Br and In to I, are correlated in these valence bases with no counterpoise correction, which overbinds their saddles and complexes (by up to 26 kJ/mol, or 39%, in a few tests in MP2).", "thermal_terms": "Ideal gases at 1 bar, of rigid rotors with unscaled harmonic vibrations, each in one conformer. The entropy of modes under about 100 cm⁻¹ is damped by Grimme's formula. All the methods share these terms.", "rates": "Transition-state theory from the free reactants over each saddle, with Eckart's tunnelling. That is in series with their meeting, as hard spheres 5 Å across, and with the products' parting, by detailed balance with such a meeting (or for a single product, with its falling apart at kT/h). They're forward rates, in the limit of high pressure, with any complex in a steady state. An error of 10 kJ/mol changes one eightfold at 300 °C. The shared entropies' error can be tenfold too, and isn't in the spread."}, "known_errors": ["Against measurements on small molecules, ωB97M-V missed three of our five marks. Its reaction enthalpies are off by 7 kJ/mol on average (8%) in 27 cases with no transition metal, which passed, and by 20 (24%) in 14 with one, which missed. Its 16 rates of abstraction are off threefold on average, which passed. Its 12 other rates are off twentyfold, and their changes between like cases by 106%, which missed. The worst are its only two of transition metals: Ti(NMe2)4 with NH3 is ten million times too slow, for no known reason, and Fe(CO)4 with H2, which changes spin, 20,000 times too fast. Its 20 activation energies are off by 7 kJ/mol (42%), which missed. In that order CCSD(T), which lacks that Ti case, is off by 6%, 16%, elevenfold, eightfold and 21%. Four more cases have no calculated rate. Nearly all the rates are of silanes and germanes, and none is of Mo, W, Ru, Rh or Ir, nor of an exchange between centres, a silylation, an addition to an oxo or a transfer of O.", "In 47 random cases with a rate, most of them small, a separate search from other random starts gave one over ten times higher in 1 (2%), by 300,000 times, and over ten times lower in 2.", "DFT refines only the potential's lowest saddle for a stage, unless that fails. "], "molecules": {"TaI5": {"spin": "singlet", "reacting_bonds": ["Ta–I 2.61 Å, order 1.26"], "charges_e": ["Ta +0.34"], "dipole_D": 0.01, "symmetry_number": 6}, "SiCl3": {"spin": "doublet", "dipole_D": 0.59, "symmetry_number": 3}, "TaI4": {"spin": "doublet", "charges_e": ["Ta +0.28"], "dipole_D": 0.01, "symmetry_number": 12}, "SiCl3I": {"spin": "singlet", "reacting_bonds": ["Si–I 2.39 Å, order 1.24"], "charges_e": ["Si +0.29"], "dipole_D": 0.48, "symmetry_number": 3}}, "reaction_enthalpy_at_298_K_kJ_mol": {"ωB97M-V": -150.6, "PW6B95-D3(BJ)": -111.4, "PBE0-D3(BJ)": -116.5, "r²SCAN-D4": -108.7, "CCSD(T)": -120.5, "range": "41.9 kJ/mol, 34% of their mean size", "signs": "agree"}, "of_which_zero_point_kJ_mol": 2.0, "reaction_entropy_at_298_K_J_mol_K": 1.2, "ωB97M-V_reaction_free_energy_at_1_bar_kJ_mol": {"100 °C": -151.1, "200 °C": -151.2, "300 °C": -151.4, "400 °C": -151.6}, "paths": [{"whole_spin": "doublet", "tries": 80, "path": "The lowest found. A lower one may exist.", "stages": [{"no_barrier": "On the potential the free reactants can fall together into the products' complex with no barrier. ωB97X-D3(BJ) single points at 18 places on that approach, from -5 to -138 kJ/mol over those molecules in their lowest spins, show none over 4 kJ/mol, though one between two of them wouldn't show, and that functional and basis tend to bind more than ωB97M-V does."}], "lowest_complexes_found": [{"what": "the reactants' complex", "enthalpy_over_the_free_reactants_at_298_K_kJ_mol": {"ωB97M-V": -13.2, "PW6B95-D3(BJ)": -18.3, "PBE0-D3(BJ)": -15.5, "r²SCAN-D4": -7.3, "range": "11.0 kJ/mol, 81% of their mean size", "signs": "agree"}, "entropy_at_298_K_J_mol_K": -147.0, "parting": ["Ta–I 2.65 Å, order 1.21"], "forming": ["Si–I 4.16 Å, order 0.00"], "charge_on_the_first_reactants_atoms_e": 0.0, "spin_on_them": 0.01}]}], "rates": {"no_saddle": "The methods enter only by the reaction's free energy, so their agreement says nothing of the rate's error.", "°C": [100, 200, 300, 400], "log10_rate_constant_cm3_per_molecule_and_s": {"hard spheres": [-9.7, -9.6, -9.6, -9.6]}, "ωB97M-V_log10_chance_per_collision": [0.0, 0.0, 0.0, 0.0], "ωB97M-V_limited_at_300_°C_by": "the reactants' meeting, so this is only a ceiling, and the need to line up can make the real rate far lower"}, "doubts": ["An open 5d shell has strong spin–orbit coupling, which is left out, and can move these energies by tens of kJ/mol."], "run_times": ["search over shapes, conformers and spins, with the learned potential OrbMol-v2, 4 runs (4 to 6 atoms): 12 to 20 s each on 4 vCPUs (AMD EPYC).", "ωB97X-D3(BJ) relaxations and vibrations, and single points in four functionals, in PySCF, 2 runs (5 to 6 atoms): 157 to 1,069 s each on 8 vCPUs (AMD EPYC).", "ωB97X-D3(BJ) relaxations and vibrations, and single points in four functionals, in PySCF (4 atoms): 217 s on 4 vCPUs (AMD EPYC).", "ωB97X-D3(BJ) relaxations and vibrations, and single points in four functionals, in PySCF (5 atoms): 1,364 s on 16 vCPUs (AMD EPYC).", "search for a reaction's path, with the learned potential OrbMol-v2 (10 atoms): 198 s on 16 vCPUs (Intel Xeon).", "ωB97X-D3(BJ) single points along a path, in PySCF (10 atoms): 5,773 s on 32 vCPUs (AMD EPYC).", "ωB97X-D3(BJ) relaxation of a complex, its vibrations, and single points in four functionals, in PySCF (10 atoms): 5,019 s on 32 vCPUs (Intel Xeon).", "CCSD(T) in a triple-zeta basis, and MP2 in that and a quadruple-zeta one, in PySCF, 2 runs (5 to 6 atoms): 3,998 to 8,432 s each on 32 vCPUs (AMD EPYC).", "CCSD(T) in a triple-zeta basis, and MP2 in that and a quadruple-zeta one, in PySCF, 2 runs (4 to 5 atoms): 302 to 537 s each on 8 vCPUs (AMD EPYC)."]}